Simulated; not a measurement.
{"subject": "Diffusion of Zr along the coincidence interface of Ru(0001) with Ti-terminated TiN(111)", "series": ["Solutes and the host's own atoms diffusing along the coincidence interface of Ru(0001) with Ti-terminated TiN(111), in which the moving element changes", "Diffusion of Zr along interfaces of Ru (hcp), in which the liner or cap changes"], "method": "Plane-wave PAW r²SCAN, at a cutoff of 510 eV, with no spin–orbit coupling, zero-point energy, tunnelling or entropy. The periodic cell has 187 sites and one defect, 10.8 Å from its images. Its size is fixed, as are the atoms at its second interface, 12.9 Å away through the Ru and 9.5 Å on the other side. The perfect crystal's cell has 96 sites, and meshes that are about as dense. A learned potential proposed the defect's forms and the hops between them, some of several atoms at once, from 4.5 Å into the Ru, where heights are negative, to 1.0 Å beyond the interface. The guest wasn't tried on the sites of the TiN or inside that, where it may lie lower. An optimiser of ours then relaxed on r²SCAN's forces the forms that might be lowest, and the forms and saddles of the lowest routes, aiming at 0.03 eV/Å, on 4 k-points and with a Gaussian smearing of 0.25 eV. Those runs had no spin. It passed by those of the host's hops that the potential, corrected by the case's DFT results, put about 0.3 eV or more under their route's top. Hops in which atoms pass from site to site in a ring round the cell were left out. Each relaxed hop was traced from end to end, in steps that move no atom by more than about 1 Å, so a short one may have no points but its ends and its top. No frequencies were calculated. Each energy is a single point on 25 k-points, with a search for lower electronic states, extrapolated from a smearing of 0.15 eV. There the program solves a few k-points and interpolates to the rest, and the search's trials take a coarser mesh. The other methods are such single points on r²SCAN's deciding structures, on 25 k-points, scaled to their own volume of Ru: PBEsol (480 eV, lengths × 0.9954) and RPBE (480 eV, lengths × 1.0116). Lengths, charges and moments are r²SCAN's. A route is a chain of hops that carries Zr on without end, at least partly along the named direction, and its migration barrier is its highest point over that defect's lowest form. A guest and its vacancy or extra atom travel together, within about half the cell's width, so routes on which they part are left out. Each activation energy counts from the lowest state in its own cell, so where the interface binds the mover it can have a higher one than the crystal and still carry more. An activation energy adds the cost of forming that defect from the lowest state of Zr in the same cell, with the host's atoms taken from or given to the perfect crystal.", "known_errors": "In random cases without a gap, a second search, twice as hard and on another potential, changed the easiest direction's value by 0.03 eV on average (2% of the mean value), and by over 0.1 eV in 4 of 32, and the other direction's by 0.02 eV on average (1% of the mean value), and by over 0.1 eV in 3 of 32. In tests, mostly of metals' grain boundaries, a new search in a cell of about twice the area changed the easiest direction's value by 0.15 eV on average (8% of the mean value), and by over 0.1 eV in 7 of 12, and the other direction's by 0.13 eV on average (6% of the mean value), and by over 0.1 eV in 3 of 11. One ordered boundary or interface at 0 K isn't a real one, which is more disordered and has many routes.", "lab_check": "This sort missed its lab check, of activation energies along wires' interfaces. Differences between liners or caps were off by 0.39 eV, or 128% of their measured size. Real liners and caps are often amorphous, and ours are crystals.", "clean_interface": {"method": "r²SCAN", "surface_cells_of_wire_and_partner": [16, 13], "angle_between_their_shortest_lattice_vectors_deg": 13.9, "wire_strain_percent": 0, "partner_principal_strains_percent": [0.3, 0.3], "wire_thickness_A": 12.9, "partner_thickness_A": 9.5, "wire_atoms_in_a_full_layer": 16, "wire_atoms_added_at_the_interface": 0, "wires_outer_layers": [{"atoms": 16, "spacing_from_the_partners_first_layer_A": 2.24}], "pairs_across_the_interface": {"Ru-N": {"shortest_A": 3.45}, "Ru-Ti": {"shortest_A": 2.41, "within_3.67_A": {"pairs_per_nm2": 53.3, "mean_A": 2.99}}}, "work_of_separation_J_m2": 5.19, "work_of_parting_one_layer_within_the_wire_J_m2": 4.95, "found_by": "learned potentials' searches over translations and the number of the wire's atoms, with the lowest forms relaxed in r²SCAN. The orientation and termination were chosen, and the interface was kept sharp."}, "in_the_perfect_crystal": [{"defect": "Zr on a site", "searched": {"PET-MAD": {"starts": 5, "forms": 1}, "r²SCAN": {"forms": 1}}, "forms": [{"form": "A", "Zr": {"neighbours_A": {"Ru": [2.71, 2.71, 2.71, 2.71, 2.71, 2.71, 2.76, 2.76, 2.76, 2.76, 2.77, 2.77]}, "next_atom_beyond_those_A": 3.77, "Voronoi_volume_A3": 14.5, "from_the_nearest_Ru_site_A": 0.0, "Bader_charge_e": 1.58}, "over_the_lowest_form_eV": {"r²SCAN": 0.0}}], "lowest_form_over_the_lowest_state_of_Zr_here_eV": {"r²SCAN": 0.0, "PBEsol": 0.0, "RPBE": 0.0}}, {"defect": "Zr in place of Ru, with one Ru vacancy", "searched": {"PET-MAD": {"starts": 40, "forms": 10, "paths": 38}, "r²SCAN": {"forms": 4, "paths": 3}}, "forms": [{"form": "A", "Zr": {"neighbours_A": {"Ru": [2.63, 2.63, 2.66, 2.66, 2.77, 2.77, 2.81, 2.89, 2.89, 2.89, 2.89]}, "next_atom_beyond_those_A": 3.56, "Voronoi_volume_A3": 16.4, "from_the_nearest_Ru_site_A": 0.29, "Bader_charge_e": 1.59}, "emptiest_Ru_site_before_it_was_emptied": {"neighbours_A": {"Ru": [2.64, 2.64, 2.64, 2.64, 2.64, 2.64, 2.7, 2.7, 2.7, 2.7, 2.7, 2.7]}, "next_atom_beyond_those_A": 3.78, "Voronoi_volume_A3": 13.5}, "nearest_atom_to_that_site_now_A": 2.35, "Zr_to_that_A": 2.35, "over_the_lowest_form_eV": {"r²SCAN": 0.0}}, {"form": "B", "Zr": {"neighbours_A": {"Ru": [2.65, 2.65, 2.68, 2.7, 2.72, 2.72, 2.81, 2.81, 2.86, 2.86, 2.99]}, "next_atom_beyond_those_A": 3.56, "Voronoi_volume_A3": 16.2, "from_the_nearest_Ru_site_A": 0.24, "Bader_charge_e": 1.58}, "emptiest_Ru_site_before_it_was_emptied": {"neighbours_A": {"Ru": [2.64, 2.64, 2.64, 2.64, 2.64, 2.64, 2.7, 2.7, 2.7, 2.7, 2.7, 2.7]}, "next_atom_beyond_those_A": 3.78, "Voronoi_volume_A3": 13.5}, "nearest_atom_to_that_site_now_A": 2.46, "Zr_to_that_A": 2.46, "over_the_lowest_form_eV": {"r²SCAN": 0.1}}, {"form": "C", "Zr": {"neighbours_A": {"Ru": [2.71, 2.71, 2.71, 2.71, 2.71, 2.72, 2.76, 2.76, 2.77, 2.77, 2.77, 2.77]}, "next_atom_beyond_those_A": 3.77, "Voronoi_volume_A3": 14.5, "from_the_nearest_Ru_site_A": 0.01, "Bader_charge_e": 1.57}, "emptiest_Ru_site_before_it_was_emptied": {"neighbours_A": {"Ru": [2.64, 2.64, 2.64, 2.64, 2.64, 2.64, 2.7, 2.7, 2.7, 2.7, 2.7, 2.7]}, "next_atom_beyond_those_A": 3.78, "Voronoi_volume_A3": 13.5}, "nearest_atom_to_that_site_now_A": 2.61, "Zr_to_that_A": 4.68, "over_the_lowest_form_eV": {"r²SCAN": 0.42}}], "lowest_form_over_the_lowest_state_of_Zr_here_eV": {"r²SCAN": 2.4, "PBEsol": 2.6, "RPBE": 2.27}, "main_hops": [{"hop": 1, "between_forms": ["B", "B"], "atoms_that_move_A": [["Zr", 2.22]], "Zr_at_the_top": {"neighbours_A": {"Ru": [2.48, 2.5, 2.51, 2.54, 2.94, 2.94, 2.94, 2.94]}, "next_atom_beyond_those_A": 3.5, "Voronoi_volume_A3": 17.7, "Bader_charge_e": 1.56}, "top_over_its_two_ends_eV": {"r²SCAN": [0.84, 0.84]}, "top_over_the_lowest_form_eV": {"r²SCAN": 0.94}}, {"hop": 2, "between_forms": ["B", "one that isn't listed"], "atoms_that_move_A": [["Ru", 2.63]], "Ru_at_the_top": {"neighbours_A": {"Ru": [2.4, 2.45, 2.45, 2.55, 2.8, 2.8, 2.89, 2.89]}, "next_atom_beyond_those_A": 3.33, "Voronoi_volume_A3": 16.8, "Bader_charge_e": 0.03}, "top_over_the_lowest_form_eV": {"r²SCAN": 2.29}}, {"hop": 3, "between_forms": ["B", "C"], "atoms_that_move_A": [["Ru", 2.6]], "Ru_at_the_top": {"neighbours_A": {"Ru": [2.39, 2.44, 2.44, 2.56, 2.81, 2.81, 2.82, 2.82]}, "next_atom_beyond_those_A": 3.44, "Voronoi_volume_A3": 16.7, "Bader_charge_e": 0.03}, "top_over_its_two_ends_eV": {"r²SCAN": [2.26, 1.94]}, "top_over_the_lowest_form_eV": {"r²SCAN": 2.35}}], "lowest_route_in_any_direction": {"hops_in_a_repeat": 6, "repeat_A": 2.7, "highest_hop": 3, "migration_barrier_eV": {"r²SCAN": 2.35, "PBEsol": 2.42, "RPBE": 2.16}}}, {"defect": "Zr as an interstitial, or on a site beside an interstitial Ru atom", "not_calculated": "The learned potential put this defect's forms, and any routes that it found, over 1 eV above another's."}], "at_the_interface": [{"defect": "Zr on a site", "searched": {"PET-MAD": {"starts": 28, "forms": 12}, "r²SCAN": {"forms": 5}}, "forms": [{"form": "A", "Zr": {"height_A": -3.14, "neighbours_A": {"Ru": [2.64, 2.72, 2.74, 2.74, 2.75, 2.75, 2.76, 2.77, 2.77, 2.77, 2.77, 2.8]}, "next_atom_beyond_those_A": 3.69, "Voronoi_volume_A3": 14.7, "from_the_nearest_Ru_site_A": 0.11, "Bader_charge_e": 1.59}, "over_the_lowest_form_eV": {"r²SCAN": 0.0}}, {"form": "B", "Zr": {"height_A": -3.14, "neighbours_A": {"Ru": [2.69, 2.69, 2.74, 2.74, 2.75, 2.76, 2.76, 2.76, 2.77, 2.77, 2.78, 2.78]}, "next_atom_beyond_those_A": 3.6, "Voronoi_volume_A3": 14.7, "from_the_nearest_Ru_site_A": 0.1, "Bader_charge_e": 1.59}, "over_the_lowest_form_eV": {"r²SCAN": 0.03}}, {"form": "C", "Zr": {"height_A": -3.11, "neighbours_A": {"Ru": [2.7, 2.7, 2.7, 2.75, 2.75, 2.75, 2.75, 2.75, 2.75, 2.79, 2.79, 2.79]}, "next_atom_beyond_those_A": 3.72, "Voronoi_volume_A3": 14.7, "from_the_nearest_Ru_site_A": 0.11, "Bader_charge_e": 1.59}, "over_the_lowest_form_eV": {"r²SCAN": 0.05}}], "lowest_form_over_the_lowest_state_of_Zr_here_eV": {"r²SCAN": 0.0, "PBEsol": 0.0, "RPBE": 0.0}}, {"defect": "Zr in place of Ru, with one Ru vacancy", "searched": {"PET-MAD": {"starts": 292, "forms": 263, "paths": 600}, "r²SCAN": {"forms": 25, "paths": 17, "further_tops_looked_at": 5}}, "forms": [{"form": "A", "Zr": {"height_A": -2.86, "neighbours_A": {"Ru": [2.62, 2.65, 2.67, 2.68, 2.78, 2.79, 2.87, 2.91, 2.92, 3.0, 3.0]}, "next_atom_beyond_those_A": 3.35, "Voronoi_volume_A3": 16.8, "from_the_nearest_Ru_site_A": 0.43, "Bader_charge_e": 1.61}, "emptiest_Ru_site_before_it_was_emptied": {"height_A": -1.21, "neighbours_A": {"Ti": [2.41], "Ru": [2.59, 2.59, 2.63, 2.67, 2.67, 2.68, 2.68, 2.69, 2.75]}, "next_atom_beyond_those_A": 3.48, "Voronoi_volume_A3": 14.1}, "nearest_atom_to_that_site_now_A": 2.19, "Zr_to_that_A": 2.2, "over_the_lowest_form_eV": {"r²SCAN": 0.0}}, {"form": "B", "Zr": {"height_A": -2.88, "neighbours_A": {"Ru": [2.61, 2.66, 2.66, 2.69, 2.76, 2.78, 2.87, 2.89, 2.91, 2.98, 2.99]}, "next_atom_beyond_those_A": 3.43, "Voronoi_volume_A3": 16.8, "from_the_nearest_Ru_site_A": 0.47, "Bader_charge_e": 1.6}, "emptiest_Ru_site_before_it_was_emptied": {"height_A": -1.21, "neighbours_A": {"Ti": [2.41], "Ru": [2.59, 2.59, 2.63, 2.67, 2.67, 2.68, 2.68, 2.69, 2.75]}, "next_atom_beyond_those_A": 3.48, "Voronoi_volume_A3": 14.1}, "nearest_atom_to_that_site_now_A": 2.12, "Zr_to_that_A": 2.12, "over_the_lowest_form_eV": {"r²SCAN": 0.05}}, {"form": "C", "Zr": {"height_A": -3.18, "neighbours_A": {"Ru": [2.58, 2.68, 2.72, 2.73, 2.73, 2.79, 2.8, 2.81, 2.81, 2.83, 2.93]}, "next_atom_beyond_those_A": 3.64, "Voronoi_volume_A3": 16.0, "from_the_nearest_Ru_site_A": 0.16, "Bader_charge_e": 1.58}, "emptiest_Ru_site_before_it_was_emptied": {"height_A": -3.3, "neighbours_A": {"Ru": [2.59, 2.6, 2.6, 2.62, 2.63, 2.67, 2.69, 2.69, 2.71, 2.72, 2.72, 2.73]}, "next_atom_beyond_those_A": 3.72, "Voronoi_volume_A3": 13.3}, "nearest_atom_to_that_site_now_A": 2.27, "Zr_to_that_A": 2.61, "over_the_lowest_form_eV": {"r²SCAN": 1.07}}, {"form": "D", "Zr": {"height_A": -3.08, "neighbours_A": {"Ru": [2.71, 2.74, 2.74, 2.74, 2.75, 2.75, 2.77, 2.79, 2.8, 2.8, 2.81, 2.82]}, "next_atom_beyond_those_A": 3.56, "Voronoi_volume_A3": 15.0, "from_the_nearest_Ru_site_A": 0.15, "Bader_charge_e": 1.6}, "emptiest_Ru_site_before_it_was_emptied": {"height_A": -1.11, "neighbours_A": {"Ti": [2.54, 2.89], "Ru": [2.63, 2.64, 2.64, 2.64, 2.66, 2.69, 2.73, 2.75, 2.8]}, "next_atom_beyond_those_A": 3.24, "Voronoi_volume_A3": 14.2}, "nearest_atom_to_that_site_now_A": 2.42, "Zr_to_that_A": 4.51, "over_the_lowest_form_eV": {"r²SCAN": 1.08}}, {"form": "E", "Zr": {"height_A": -3.14, "neighbours_A": {"Ru": [2.65, 2.66, 2.71, 2.71, 2.72, 2.78, 2.83, 2.85, 2.85, 2.87, 3.01]}, "next_atom_beyond_those_A": 3.47, "Voronoi_volume_A3": 16.5, "from_the_nearest_Ru_site_A": 0.27, "Bader_charge_e": 1.6}, "emptiest_Ru_site_before_it_was_emptied": {"height_A": -3.24, "neighbours_A": {"Ru": [2.63, 2.63, 2.63, 2.64, 2.64, 2.65, 2.69, 2.69, 2.71, 2.71, 2.72, 2.72]}, "next_atom_beyond_those_A": 3.71, "Voronoi_volume_A3": 13.5}, "nearest_atom_to_that_site_now_A": 2.47, "Zr_to_that_A": 2.47, "over_the_lowest_form_eV": {"r²SCAN": 1.13}}, {"form": "F", "Zr": {"height_A": -3.2, "neighbours_A": {"Ru": [2.56, 2.67, 2.67, 2.7, 2.73, 2.74, 2.83, 2.86, 2.87, 2.89, 2.96]}, "next_atom_beyond_those_A": 3.43, "Voronoi_volume_A3": 16.2, "from_the_nearest_Ru_site_A": 0.22, "Bader_charge_e": 1.58}, "emptiest_Ru_site_before_it_was_emptied": {"height_A": -3.26, "neighbours_A": {"Ru": [2.59, 2.61, 2.62, 2.63, 2.64, 2.66, 2.69, 2.69, 2.7, 2.72, 2.72, 2.73]}, "next_atom_beyond_those_A": 3.71, "Voronoi_volume_A3": 13.4}, "nearest_atom_to_that_site_now_A": 2.44, "Zr_to_that_A": 2.53, "over_the_lowest_form_eV": {"r²SCAN": 1.14}}], "lowest_form_over_the_lowest_state_of_Zr_here_eV": {"r²SCAN": 1.28, "PBEsol": 1.38, "RPBE": 1.2}, "main_hops": [{"hop": 1, "between_forms": ["C", "F"], "atoms_that_move_A": [["Zr", 2.41]], "Zr_at_the_top": {"height_A": -3.17, "neighbours_A": {"Ru": [2.45, 2.52, 2.53, 2.56]}, "next_atom_beyond_those_A": 2.89, "Voronoi_volume_A3": 17.7, "Bader_charge_e": 1.57}, "top_over_its_two_ends_eV": {"r²SCAN": [0.8, 0.73]}, "top_over_the_lowest_form_eV": {"r²SCAN": 1.87}}, {"hop": 2, "between_forms": ["one that isn't listed", "one that isn't listed"], "atoms_that_move_A": [["Ru", 2.86]], "Ru_at_the_top": {"height_A": -0.77, "neighbours_A": {"Ti": [2.3, 2.74, 2.8], "Ru": [2.5, 2.75], "Zr": [2.53]}, "next_atom_beyond_those_A": 3.17, "Voronoi_volume_A3": 17.6, "Bader_charge_e": -0.87}, "top_over_the_lowest_form_eV": {"r²SCAN": 2.59}}, {"hop": 3, "between_forms": ["D", "E"], "atoms_that_move_A": [["Ru", 2.41]], "Ru_at_the_top": {"height_A": -2.16, "neighbours_A": {"Ru": [2.43, 2.5, 2.52, 2.55]}, "next_atom_beyond_those_A": 2.91, "Voronoi_volume_A3": 17.6, "Bader_charge_e": -0.07}, "top_over_its_two_ends_eV": {"r²SCAN": [1.54, 1.5]}, "top_over_the_lowest_form_eV": {"r²SCAN": 2.62}}, {"hop": 4, "between_forms": ["one that isn't listed", "one that isn't listed"], "atoms_that_move_A": [["Ru", 2.47]], "Ru_at_the_top": {"height_A": -2.17, "neighbours_A": {"Ru": [2.47, 2.47, 2.52, 2.54]}, "next_atom_beyond_those_A": 2.88, "Voronoi_volume_A3": 17.1, "Bader_charge_e": -0.1}, "top_over_the_lowest_form_eV": {"r²SCAN": 2.63}}, {"hop": 5, "between_forms": ["B", "F"], "atoms_that_move_A": [["Ru", 2.97]], "Ru_at_the_top": {"height_A": -2.06, "neighbours_A": {"Ru": [2.42, 2.51, 2.51, 2.73, 2.88], "Zr": [2.52], "Ti": [2.92]}, "next_atom_beyond_those_A": 3.1, "Voronoi_volume_A3": 16.8, "Bader_charge_e": -0.32}, "top_over_its_two_ends_eV": {"r²SCAN": [2.59, 1.49]}, "top_over_the_lowest_form_eV": {"r²SCAN": 2.64}}], "lowest_route_along_[2-1-10]": {"hops_in_a_repeat": 31, "repeat_A": {"[2-1-10]": 10.81, "[01-10]": 0.0}, "highest_hop": 5, "migration_barrier_eV": {"r²SCAN": 2.64, "PBEsol": 2.74, "RPBE": 2.45}}, "lowest_route_along_[01-10]": {"hops_in_a_repeat": 31, "repeat_A": {"[2-1-10]": 5.4, "[01-10]": 9.37}, "highest_hop": 5, "migration_barrier_eV": {"r²SCAN": 2.64, "PBEsol": 2.74, "RPBE": 2.45}}}, {"defect": "Zr as an interstitial, or on a site beside an interstitial Ru atom", "not_calculated": "The learned potential put this defect's forms, and any routes that it found, over 1 eV above another's."}], "result": {"in the perfect crystal": {"carried_in_r²SCAN_by": "Zr in place of Ru, with one Ru vacancy", "activation_energy_eV": {"r²SCAN": 4.75, "PBEsol": 5.02, "RPBE": 4.43}}, "along [2-1-10]": {"carried_in_r²SCAN_by": "Zr in place of Ru, with one Ru vacancy", "activation_energy_eV": {"r²SCAN": 3.91, "PBEsol": 4.12, "RPBE": 3.65}}, "along [01-10]": {"carried_in_r²SCAN_by": "Zr in place of Ru, with one Ru vacancy", "activation_energy_eV": {"r²SCAN": 3.91, "PBEsol": 4.12, "RPBE": 3.65}}, "segregation_energy_eV_negative_if_bound": {"r²SCAN": -0.33, "PBEsol": -0.32, "RPBE": -0.29}, "easiest_top_over_the_lowest_state_in_the_perfect_crystal_eV": {"r²SCAN": 3.58, "PBEsol": 3.8, "RPBE": 3.36}, "easiest_direction_less_the_perfect_crystal_eV": {"r²SCAN": -0.84, "PBEsol": -0.9, "RPBE": -0.78}, "agreement": "The methods agree on the sign. In r²SCAN, PBEsol and RPBE the activation energy is lower along the interface. They span 0.12 eV, or 13% of the largest.", "with_the_segregation_energy_counted": {"about": "That difference plus the segregation energy is the change in the activation energy of the flux of Zr, while it's dilute and in equilibrium with the perfect crystal. A strongly bound one soon fills its sites, and then gains less.", "easiest_direction_less_the_perfect_crystal_eV": {"r²SCAN": -1.17, "PBEsol": -1.22, "RPBE": -1.07}, "agreement": "The methods agree on the sign. In r²SCAN, PBEsol and RPBE that flux has a lower activation energy along the interface. They span 0.15 eV, or 12% of the largest."}, "log10_rates": {"about": "The common logarithm of (kT/h) exp(−E/kT), per second, with that activation energy as E. The prefactor is assumed, and entropies and correlation are left out, so it may be off by a few powers of ten.", "at_100_C": {"easiest direction": {"r²SCAN": -39.9, "PBEsol": -42.8, "RPBE": -36.4, "spread": 6.4}, "perfect crystal": {"r²SCAN": -51.3, "PBEsol": -54.9, "RPBE": -46.9, "spread": 8.0}}, "at_400_C": {"easiest direction": {"r²SCAN": -16.1, "PBEsol": -17.7, "RPBE": -14.2, "spread": 3.5}, "perfect crystal": {"r²SCAN": -22.4, "PBEsol": -24.4, "RPBE": -20.0, "spread": 4.4}}}}, "structures": {"of": "Zr in place of Ru, with one Ru vacancy, at the interface, relaxed in r²SCAN", "cell_A": [[10.8172, 0.0, 0.0], [-5.4086, 9.368, 0.0], [5.4086, -3.1227, 22.3658]], "interface_at_z_A": 11.18, "symbols": "N N N N N N N N N N N N N Ti Ti Ti Ti Ti Ti Ti Ti Ti Ti Ti Ti Ti Ru Ru Ru Ru Ru Ru Ru Ru Ru Ru Ru Ru Ru Ru Ru Ru Ti Ti Ti Ti Ti Ti Ti Ti Ti Ti Ti Ti Ti N N N N N N N N N N N N N Ti Ti Ti Ti Ti Ti Ti Ti Ti Ti Ti Ti Ti N N N N N N N N N N N N N Ti Ti Ti Ti Ti Ti Ti Ti Ti Ti Ti Ti Ti Ru Ru Ru Ru Ru Ru Ru Ru Ru Ru Ru Ru Ru Ru Ru Ru Ru Ru Ru Ru Ru Ru Ru Ru Ru Ru Ru Ru Ru Ru Ru Ru Ru Ru Ru Ru Ru Ru Ru Ru Ru Ru Ru Ru Ru Ru Ru Ru Ru Ru Ru Ru Ru Ru Ru Ru Ru Ru Ru Ru Ru Ru Ru Ru Ru Ru Ru Ru Ru Ru Ru Ru Ru Ru Ru Ru Ru Ru Zr", "lowest_form_A": [[9.99, 3.34, 18.35], [12.06, 1.21, 18.32], [2.09, 4.08, 18.36], [14.12, -0.96, 18.36], [4.12, 1.94, 18.35], [5.0, 4.84, 18.37], [0.02, 6.22, 18.4], [6.19, -0.24, 18.4], [7.04, 2.65, 18.37], [7.91, 5.51, 18.37], [8.33, -2.35, 18.4], [9.15, 0.51, 18.36], [11.24, -1.65, 18.35], [8.7, 2.21, 19.55], [10.82, 0.04, 19.5], [11.66, 2.86, 19.5], [12.87, -2.19, 19.55], [2.87, 0.72, 19.5], [3.78, 3.61, 19.55], [9.57, 5.0, 19.54], [4.91, -1.5, 19.53], [5.77, 1.47, 19.54], [6.65, 4.33, 19.54], [1.76, 5.74, 19.53], [7.88, -0.61, 19.53], [4.61, 6.52, 19.54], [1.18, 5.91, 21.86], [5.34, -1.08, 21.86], [3.97, 1.2, 21.75], [2.53, 3.52, 21.76], [3.86, 5.81, 21.76], [8.02, -1.2, 21.86], [6.76, 1.18, 21.76], [5.32, 3.51, 21.74], [6.6, 5.89, 21.74], [10.68, -1.15, 21.75], [9.41, 1.17, 21.76], [8.02, 3.59, 21.74], [9.32, 6.0, 21.76], [13.42, -1.06, 21.76], [12.06, 1.21, 21.77], [10.7, 3.58, 21.75], [7.52, 7.24, 12.26], [9.52, 5.08, 12.29], [5.02, -1.41, 12.33], [0.75, 2.98, 12.31], [1.66, 5.82, 12.32], [7.94, -0.75, 12.37], [2.96, 0.83, 12.28], [3.75, 3.67, 12.3], [4.6, 6.47, 12.32], [10.84, -0.04, 12.09], [5.84, 1.49, 12.29], [6.65, 4.35, 12.31], [8.68, 2.17, 12.32], [-1.65, 6.76, 13.48], [0.39, 4.62, 13.48], [1.24, 7.47, 13.52], [2.47, 2.47, 13.44], [3.32, 5.34, 13.5], [9.62, -1.17, 13.46], [4.58, 0.27, 13.47], [5.4, 3.16, 13.47], [6.28, 6.04, 13.47], [12.49, -0.43, 13.39], [7.47, 0.96, 13.51], [8.3, 3.86, 13.47], [10.38, 1.68, 13.4], [7.92, 5.55, 14.67], [9.97, 3.39, 14.67], [0.0, 6.27, 14.68], [12.05, 1.23, 14.6], [2.07, 4.12, 14.67], [2.91, 7.0, 14.7], [3.33, -0.93, 14.65], [4.15, 1.95, 14.67], [4.99, 4.84, 14.69], [11.25, -1.64, 14.64], [6.23, -0.22, 14.69], [7.05, 2.66, 14.69], [9.17, 0.51, 14.65], [9.57, 5.05, 15.92], [11.64, 2.9, 15.89], [1.66, 5.79, 15.94], [2.9, 0.74, 15.89], [3.74, 3.63, 15.91], [4.59, 6.52, 15.92], [4.98, -1.42, 15.93], [5.81, 1.46, 15.92], [6.65, 4.34, 15.92], [12.9, -2.14, 15.9], [7.9, -0.7, 15.94], [8.73, 2.17, 15.91], [10.82, 0.02, 15.88], [8.32, 3.84, 17.16], [10.39, 1.68, 17.15], [0.41, 4.57, 17.17], [12.49, -0.46, 17.14], [2.48, 2.42, 17.15], [3.33, 5.31, 17.17], [9.15, 6.73, 17.16], [4.56, 0.25, 17.17], [5.38, 3.14, 17.16], [6.25, 6.03, 17.16], [6.65, -1.91, 17.2], [7.47, 0.97, 17.16], [9.57, -1.18, 17.16], [10.68, 0.43, 1.59], [9.35, 2.77, 1.56], [8.01, 5.09, 1.52], [6.64, 7.44, 1.56], [2.59, 0.39, 1.58], [1.26, 2.77, 1.58], [-0.09, 5.1, 1.54], [-1.46, 7.41, 1.53], [5.28, 0.39, 1.53], [3.95, 2.75, 1.55], [2.61, 5.12, 1.53], [1.24, 7.44, 1.52], [7.98, 0.42, 1.54], [6.64, 2.75, 1.52], [5.3, 5.11, 1.52], [3.93, 7.47, 1.54], [9.33, -0.38, 3.69], [7.99, 1.97, 3.65], [6.64, 4.31, 3.64], [5.28, 6.65, 3.65], [1.23, -0.39, 3.66], [-0.12, 1.98, 3.67], [-1.47, 4.32, 3.65], [-2.82, 6.64, 3.65], [3.96, -0.4, 3.65], [2.6, 1.96, 3.67], [1.25, 4.33, 3.65], [-0.11, 6.65, 3.65], [6.64, -0.38, 3.64], [5.3, 1.96, 3.65], [3.94, 4.31, 3.65], [2.58, 6.66, 3.64], [7.99, 0.4, 5.82], [6.64, 2.74, 5.82], [5.29, 5.07, 5.81], [3.92, 7.42, 5.82], [10.7, 0.4, 5.78], [9.33, 2.74, 5.81], [7.98, 5.08, 5.82], [6.62, 7.4, 5.81], [2.6, 0.39, 5.76], [1.25, 2.74, 5.78], [-0.12, 5.08, 5.82], [-1.48, 7.41, 5.82], [5.3, 0.38, 5.82], [3.95, 2.73, 5.82], [2.59, 5.08, 5.82], [1.24, 7.42, 5.83], [7.98, 1.99, 7.95], [6.62, 4.28, 7.97], [5.26, 6.56, 7.94], [12.08, -0.41, 7.83], [10.72, 1.99, 7.87], [9.32, 4.3, 7.94], [7.95, 6.63, 7.93], [3.92, -0.41, 7.91], [2.58, 1.91, 7.9], [1.23, 4.27, 7.92], [-0.14, 6.63, 7.94], [6.63, -0.4, 7.95], [5.3, 1.94, 7.93], [3.93, 4.26, 7.94], [2.55, 6.58, 7.95], [7.8, 0.44, 10.27], [6.66, 2.75, 10.1], [5.23, 5.0, 10.1], [3.8, 7.3, 10.26], [9.41, 2.75, 10.07], [7.94, 5.1, 10.09], [6.46, 7.47, 10.05], [2.48, 0.29, 9.98], [1.23, 2.61, 10.0], [-0.1, 5.08, 10.07], [-1.51, 7.39, 10.08], [5.21, 0.31, 10.04], [3.94, 2.62, 10.07], [2.53, 4.93, 10.08], [1.19, 7.42, 10.06], [9.47, -0.32, 8.33]], "top_of_the_easiest_route_A": [[9.99, 3.34, 18.35], [12.06, 1.21, 18.32], [2.09, 4.08, 18.36], [14.12, -0.96, 18.36], [4.12, 1.94, 18.35], [5.0, 4.84, 18.37], [0.02, 6.22, 18.4], [6.19, -0.24, 18.4], [7.04, 2.65, 18.37], [7.91, 5.51, 18.37], [8.33, -2.35, 18.4], [9.15, 0.51, 18.36], [11.24, -1.65, 18.35], [8.7, 2.21, 19.55], [10.82, 0.04, 19.5], [11.66, 2.86, 19.5], [12.87, -2.19, 19.55], [2.87, 0.72, 19.5], [3.78, 3.61, 19.55], [9.57, 5.0, 19.54], [4.91, -1.5, 19.53], [5.77, 1.47, 19.54], [6.65, 4.33, 19.54], [1.76, 5.74, 19.53], [7.88, -0.61, 19.53], [4.61, 6.52, 19.54], [1.18, 5.91, 21.86], [5.34, -1.08, 21.86], [3.97, 1.2, 21.75], [2.53, 3.52, 21.76], [3.86, 5.81, 21.76], [8.02, -1.2, 21.86], [6.76, 1.18, 21.76], [5.32, 3.51, 21.74], [6.6, 5.89, 21.74], [10.68, -1.15, 21.75], [9.41, 1.17, 21.76], [8.02, 3.59, 21.74], [9.32, 6.0, 21.76], [13.42, -1.06, 21.76], [12.06, 1.21, 21.77], [10.7, 3.58, 21.75], [7.51, 7.26, 12.28], [9.51, 5.08, 12.3], [5.0, -1.41, 12.34], [0.7, 2.96, 12.35], [1.65, 5.83, 12.32], [7.88, -0.74, 12.38], [2.93, 0.82, 12.28], [3.72, 3.66, 12.3], [4.58, 6.48, 12.34], [10.74, 0.01, 11.95], [5.82, 1.49, 12.3], [6.63, 4.36, 12.31], [8.64, 2.18, 12.33], [-1.66, 6.76, 13.49], [0.38, 4.62, 13.5], [1.22, 7.46, 13.52], [2.44, 2.46, 13.45], [3.3, 5.33, 13.5], [9.59, -1.16, 13.46], [4.57, 0.28, 13.47], [5.37, 3.16, 13.47], [6.27, 6.04, 13.47], [12.46, -0.43, 13.39], [7.45, 0.96, 13.52], [8.28, 3.86, 13.48], [10.35, 1.67, 13.43], [7.9, 5.56, 14.68], [9.95, 3.4, 14.7], [-0.01, 6.26, 14.68], [12.03, 1.21, 14.61], [2.06, 4.11, 14.68], [2.89, 6.99, 14.71], [3.33, -0.93, 14.66], [4.14, 1.95, 14.67], [4.98, 4.84, 14.69], [11.24, -1.63, 14.63], [6.21, -0.22, 14.7], [7.03, 2.66, 14.69], [9.15, 0.5, 14.66], [9.56, 5.06, 15.93], [11.63, 2.9, 15.9], [1.66, 5.79, 15.94], [2.89, 0.74, 15.89], [3.73, 3.63, 15.91], [4.58, 6.52, 15.92], [4.97, -1.42, 15.94], [5.8, 1.46, 15.93], [6.64, 4.35, 15.92], [12.89, -2.14, 15.9], [7.89, -0.7, 15.94], [8.72, 2.17, 15.91], [10.81, 0.02, 15.89], [8.31, 3.84, 17.16], [10.39, 1.68, 17.15], [0.41, 4.57, 17.17], [12.48, -0.46, 17.14], [2.48, 2.42, 17.15], [3.33, 5.31, 17.17], [9.15, 6.73, 17.16], [4.56, 0.25, 17.17], [5.38, 3.14, 17.16], [6.24, 6.03, 17.15], [6.65, -1.91, 17.2], [7.47, 0.97, 17.16], [9.56, -1.18, 17.16], [10.69, 0.43, 1.59], [9.36, 2.77, 1.56], [8.02, 5.09, 1.52], [6.65, 7.44, 1.56], [2.6, 0.39, 1.58], [1.27, 2.77, 1.59], [-0.08, 5.09, 1.54], [-1.45, 7.41, 1.53], [5.29, 0.39, 1.53], [3.96, 2.75, 1.55], [2.62, 5.12, 1.53], [1.25, 7.44, 1.52], [7.98, 0.42, 1.54], [6.64, 2.75, 1.52], [5.31, 5.11, 1.52], [3.94, 7.47, 1.53], [9.34, -0.37, 3.65], [8.0, 1.96, 3.64], [6.66, 4.31, 3.64], [5.29, 6.65, 3.65], [1.25, -0.38, 3.66], [-0.1, 1.98, 3.69], [-1.44, 4.32, 3.64], [-2.8, 6.64, 3.64], [3.97, -0.4, 3.65], [2.63, 1.96, 3.65], [1.26, 4.34, 3.64], [-0.09, 6.65, 3.65], [6.66, -0.38, 3.66], [5.32, 1.96, 3.65], [3.97, 4.31, 3.66], [2.6, 6.66, 3.65], [8.06, 0.39, 5.83], [6.67, 2.74, 5.83], [5.32, 5.08, 5.82], [3.94, 7.46, 5.81], [10.72, 0.35, 5.74], [9.34, 2.75, 5.78], [8.02, 5.07, 5.8], [6.65, 7.38, 5.78], [2.64, 0.4, 5.77], [1.3, 2.76, 5.76], [-0.1, 5.07, 5.82], [-1.45, 7.4, 5.81], [5.33, 0.38, 5.83], [3.98, 2.73, 5.8], [2.62, 5.08, 5.82], [1.26, 7.42, 5.84], [10.04, -0.16, 9.12], [7.99, 1.92, 7.97], [6.66, 4.29, 7.97], [5.24, 6.65, 7.95], [12.14, -0.48, 7.79], [9.34, 4.33, 7.95], [7.99, 6.6, 7.92], [3.97, -0.42, 7.91], [2.68, 1.92, 7.91], [1.28, 4.33, 7.93], [-0.13, 6.61, 7.95], [6.72, -0.4, 7.96], [5.34, 1.94, 7.93], [3.97, 4.25, 7.93], [2.62, 6.62, 7.94], [7.88, 0.42, 10.26], [6.7, 2.73, 10.11], [5.26, 5.01, 10.1], [3.74, 7.29, 10.29], [9.44, 2.7, 10.16], [7.98, 5.09, 10.11], [6.5, 7.46, 10.05], [2.5, 0.3, 9.96], [1.39, 2.69, 10.14], [-0.06, 5.05, 10.08], [-1.52, 7.39, 10.09], [5.25, 0.29, 10.05], [4.01, 2.64, 10.09], [2.6, 4.96, 10.05], [1.18, 7.39, 10.05], [10.78, 1.96, 7.96]]}, "run_times": ["search for forms and paths on the learned potential PET-MAD, 17 runs (95 to 187 atoms): 2 to 2,544 s each on 8 vCPUs (AMD EPYC, Intel Xeon).", "search for forms and paths on the learned potential PET-MAD, 2 runs (186 to 188 atoms): 2,749 to 16,581 s each on 16 vCPUs (AMD EPYC, Intel Xeon).", "force constants on the learned potential PET-MAD, from which DFT's optimiser starts, 15 runs (186 to 187 atoms): 70 to 301 s each on 8 vCPUs (AMD EPYC, Intel Xeon).", "r²SCAN relaxations of forms, paths and saddles in the DFT code, 19 runs (186 to 187 atoms): 16 to 119 s each on one H100.", "r²SCAN single point, with a search for lower electronic states, in the DFT code, 14 runs (186 to 187 atoms): 74 to 118 s each on one H100.", "PBEsol stresses of the perfect crystal, for its lattice, in the DFT code (2 atoms): 13 s on 16 vCPUs (AMD EPYC).", "PBEsol single point, with a search for lower electronic states, in the DFT code, 6 runs (186 to 187 atoms): 43 to 50 s each on one H100.", "RPBE stresses of the perfect crystal, for its lattice, in the DFT code (2 atoms): 13 s on 16 vCPUs (AMD EPYC).", "RPBE single point, with a search for lower electronic states, in the DFT code, 6 runs (186 to 187 atoms): 41 to 50 s each on one H100.", "r²SCAN single point, with a search for lower electronic states, in the DFT code (187 atoms): 119 s on one H200.", "PBEsol single point, with a search for lower electronic states, in the DFT code (187 atoms): 71 s on one H200.", "RPBE single point, with a search for lower electronic states, in the DFT code (187 atoms): 74 s on one H200.", "r²SCAN relaxations of forms, paths and saddles in the DFT code, 8 runs (95 to 96 atoms): 246 to 879 s each on 8 vCPUs (AMD EPYC 9755).", "r²SCAN single point, with a search for lower electronic states, in the DFT code, 8 runs (95 to 96 atoms): 584 to 1,432 s each on 8 vCPUs (AMD EPYC, AMD EPYC 9755).", "PBEsol single point, with a search for lower electronic states, in the DFT code, 4 runs (95 to 96 atoms): 355 to 747 s each on 8 vCPUs (AMD EPYC, AMD EPYC 9755).", "RPBE single point, with a search for lower electronic states, in the DFT code, 4 runs (95 to 96 atoms): 338 to 799 s each on 8 vCPUs (AMD EPYC, AMD EPYC 9755)."]}